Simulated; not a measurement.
{"formula": "Ta8Nb3", "space_group": "C2/m", "property": "orbital make-up of the electronic states", "method": {"name": "r²SCAN, with Löwdin's projections of the states", "program": "our DFT code", "known_error": "In our tests on 61 crystals, our DFT code and VASP agreed within 0.05 eV on a centre and 1 point on a share nine times in ten, but another choice of orbitals often changes a share by 10 to 60% of itself, and typically moves a centre by 0.1 eV, or by 0.3 for an early metal's d and 0.7 for a metal's p."}, "notes": ["Our DFT code projects the states on free atoms' orbitals, made orthogonal by Löwdin's method, and our own script averages over energy, so counts and shares are approximate.", "A shell's centre is the mean energy of the middle 80% of its filled states, over all its element's atoms, and its marks are the means around their 10% and 90% points. Its count includes its share of the bonds, so a formally empty shell has one too.", "Energies are from the Fermi level, and states are counted down to −17 eV. A shell may have gaps between its marks, so its centre is a mean and needn't be a level. Weight in a distant band can pull a mark far out, and the centre too.", "Densities of states are of both spins, and are converged to about 5%, except beside narrow peaks and in dips. Those at the Fermi level are averaged over about 0.1 eV, so beside a steep edge they take in its tail.", "The rest of the states lies in shells that aren't named, such as most elements' outer s, or in no orbital, as between the atoms. Most metals' empty p shells aren't projected on, so their neighbours' counts and shares take in part of that weight.", "These states are calculated without spin–orbit coupling, which would split Ta 5d."], "structure": {"cell": {"a": 15.496, "b": 4.672, "c": 5.48, "beta": 90.12}, "sites": [["Ta", "4i", 0.0914, 0, 0.4511], ["Ta", "4i", 0.1814, 0, 0.9093], ["Ta", "4i", 0.2745, 0, 0.3674], ["Ta", "4i", 0.456, 0, 0.2695], ["Nb", "2a", 0, 0, 0], ["Nb", "4i", 0.362, 0, 0.8188]], "relaxed_in": "r²SCAN", "starting_structure": "a guess, made by putting other elements into another crystal's structure, and relaxing or resizing it with learned potentials"}, "values": {"filled_shells": {"Ta 5d": {"electrons_per_atom": 4.0, "centre_eV": -1.69, "lower_mark_eV": -3.6, "upper_mark_eV": -0.3}, "Nb 4d": {"electrons_per_atom": 4.4, "centre_eV": -1.68, "lower_mark_eV": -3.7, "upper_mark_eV": -0.3}}, "states_at_the_fermi_level_per_eV_per_atom": 1.25, "mean_states_per_eV_per_atom_in_ranges_from_the_fermi_level": {"−1.5 to 0 eV": 1.55, "−0.3 to 0 eV": 1.6, "0 to 0.3 eV": 1.08, "0 to 1.5 eV": 0.61}, "shares_at_the_fermi_level_percent": {"Ta 5d": 61, "Nb 4d": 24, "the rest": 15}, "states_at_the_fermi_level_per_eV_per_atom_of_its_element": {"Ta 5d": 1.04, "Nb 4d": 1.1}}, "ground_state": {"method": "r²SCAN", "program": "our DFT code", "energy_above_hull_meV_per_atom": 7, "magnetic_order": "none"}, "notes_on_the_results": {"notes": ["Within 1.5 eV of the Fermi level the density of states, per eV and atom and averaged over about 0.1 eV, is highest (2.16) at −1.45 eV. It stays above half of that from −1.68 to +0.13 eV, which reaches beyond those 1.5 eV. Within 1.5 eV of the Fermi level it is lowest (0.31) at +1.45 eV."]}, "run_times": {"this_property": ["Our DFT code, r²SCAN single point with density of states (11 atoms, 448 k-points, 2,700-point k-mesh for the density of states): 52 s on 16 vCPUs (AMD EPYC)."]}}